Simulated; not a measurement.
{"formula": "CaBi2F12", "space_group": "P-1", "property": "surface energy and band edges", "of": {"face": "(0 1 -1)", "termination": "F, with F at 0.62 Å and F at 1.52 Å beneath it as cut"}, "method": {"name": "r²SCAN+rVV10 on a slab", "program": "dft"}, "notes": ["The cut isn't flat, but goes round some atoms.", "The cut breaks 4.5 Ca–F (2.25 Å) bonds per nm², for the two new faces together.", "The slab is bare and stoichiometric. A learned potential (PET-OMat) chose its cut and starting positions, from which r²SCAN+rVV10 relaxed it, with its middle held.", "The values leave out spin–orbit coupling.", "The remaining notes are on the crystal's structure and ground state.", "The gap of a halide in r²SCAN+rVV10 is typically 25 to 35% too narrow, by our tests."], "caution": "Some of these results are doubtful; see the notes after them.", "values": {"surface_energy_J_per_m2": null, "ionisation_energy_eV": null, "electron_affinity_eV": null}, "structure": {"cell": {"a": 5.082, "b": 5.732, "c": 8.792, "alpha": 104.57, "beta": 91.19, "gamma": 115.88}, "sites": [["Ca", "1a", 0, 0, 0], ["Bi", "2i", 0.2259, 0.4734, 0.7163], ["F", "2i", 0.1864, 0.7316, 0.6163], ["F", "2i", 0.1999, 0.7559, 0.2877], ["F", "2i", 0.2156, 0.7254, 0.9275], ["F", "2i", 0.2892, 0.2653, 0.8595], ["F", "2i", 0.2976, 0.2461, 0.531], ["F", "2i", 0.3304, 0.2846, 0.2187]], "relaxed_in": "r²SCAN+rVV10", "starting_structure": "a guess, made by putting other elements into another crystal's structure, and relaxing or resizing it with learned potentials", "slab": {"atoms": 75, "thickness_A": 24.6, "surface_cell": {"a": 5.08, "b": 9.13, "gamma": 105.2}}}, "ground_state": {"method": "r²SCAN+rVV10", "program": "dft", "energy_above_hull_meV_per_atom": 0, "magnetic_order": "none"}, "notes_on_the_results": {"notes": ["More than 3.5 Å below the face, neighbouring atoms move 0.5 Å against each other as the slab relaxes, so it may no longer be a piece of this crystal. So its figures are unreliable, and none is given as a value."], "on_the_method": {"known_error": "None applies, since it gives no value."}}, "run_times": {"this_property": ["The learned potential PET-OMat, first guess at the structure, which DFT may not use (15 atoms): 14 s on 4 vCPUs (Intel Xeon).", "The learned potential PET-OMat, screening and relaxations of candidate slabs, 3 runs (at most 128 atoms): from 4.1 min (1 face) to 17 min (16 faces) on 16 vCPUs (AMD EPYC), summing to 26 min.", "r²SCAN+rVV10 relaxation in a fixed cell, 7 runs (cell with vacuum): from 22 s (30 atoms, 12 k-points, 8 steps) to 2.8 min (45 atoms, 8 k-points, 12 steps) on 16 vCPUs, summing to 8.7 min.", "r²SCAN+rVV10 single point, 9 runs (cell with vacuum): from 9 s (30 atoms, 9 k-points) to 45 s (45 atoms, 12 k-points) on 16 vCPUs, summing to 4.2 min.", "r²SCAN+rVV10 single point, 3 runs (15 atoms): from 7 s (60 k-points) to 17 s (48 k-points) on 4 vCPUs, summing to 31 s.", "r²SCAN+rVV10 single point with band energies, 3 runs (cell with vacuum): from 39 s (45 atoms, 16 k-points, bands at 38 k-points) to 84 s (75 atoms, 12 k-points, bands at 22 k-points) on 16 vCPUs, summing to 2.9 min.", "r²SCAN+rVV10 single point with band energies, 2 runs (15 atoms, bands at 1 k-point): 5 s (24 k-points) and 6 s (32 k-points) on 4 vCPUs (AMD EPYC).", "HSE06 single point with band energies (15 atoms, 24 k-points, bands at 2 k-points): 17 s on 16 vCPUs (AMD EPYC).", "HSE06 single point, 2 runs (cell with vacuum): 84 s (30 atoms, 9 k-points) and 1.9 min (45 atoms, 6 k-points) on 16 vCPUs (Intel Xeon).", "Together these used 12 vCPU-hours.", "These runs were for 4 cuts of its faces together."]}}